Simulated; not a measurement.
{"formula": "Ca3Si9B36C", "space_group": "R3m", "property": "band gap", "method": {"name": "HSE06, without phonons or spin–orbit coupling, but for the values that name the coupling", "program": "dft", "known_error": "In our tests on 150 semiconductors to which it gave 1 to 4 eV, HSE06 missed the measured gap by 0.3 eV on average, and was up to about 1 eV too narrow in ionic ones."}, "notes": ["Coordinates of k are in the reciprocal axes of the conventional cell."], "structure": {"cell": {"a": 10.146, "c": 16.558}, "sites": [["Ca", "9b", 0.1661, 0.8339, 0], ["Si", "3a", 0, 0, 0.0945], ["Si", "3a", 0, 0, 0.2364], ["Si", "3a", 0, 0, 0.7116], ["Si", "9b", 0.1325, 0.8675, 0.2728], ["Si", "9b", 0.1999, 0.8001, 0.7288], ["B", "9b", 0.0858, 0.9142, 0.5632], ["B", "9b", 0.1432, 0.8568, 0.3982], ["B", "9b", 0.1855, 0.8145, 0.6034], ["B", "9b", 0.2366, 0.7634, 0.4367], ["B", "18c", 0.0007, 0.1783, 0.8642], ["B", "18c", 0.0069, 0.2952, 0.5518], ["B", "18c", 0.0393, 0.3631, 0.4505], ["B", "18c", 0.1603, 0.4908, 0.1356], ["C", "3a", 0, 0, 0.6006]], "relaxed_in": "r²SCAN", "starting_structure": "a guess, made by putting other elements into another crystal's structure, and relaxing or resizing it with learned potentials"}, "values": {"band_gap_eV": 2.42, "gap_type": "indirect", "valence_top_at": "zone-boundary point k = (0.5, 0, 0.5)", "conduction_bottom_at": "Γ", "least_direct_gap_eV": 2.66, "least_direct_gap_at": "Γ", "band_gap_with_spin_orbit_eV": 2.42}, "ground_state": {"method": "r²SCAN", "program": "dft", "energy_above_hull_meV_per_atom": 0, "band_gap_eV": 1.87, "magnetic_order": "none"}, "notes_on_the_results": {"notes": ["Spin–orbit coupling doesn't change the gap in r²SCAN on this structure, and so is taken not to change HSE06's."]}, "run_times": {"this_property": ["HSE06 single point with band energies (49 atoms, 3×3×3 k-mesh, bands at 3 k-points): 66 s on 16 vCPUs (AMD EPYC).", "r²SCAN+SOC single point with band energies (49 atoms, 3×3×3 k-mesh, with a search for the band edges over many further k-points): 1.8 min on 16 vCPUs (AMD EPYC).", "Together these used 46 vCPU-minutes.", "Of these, the runs added for a study of the band edges with spin–orbit coupling (methods run: r²SCAN+SOC) used 28 vCPU-minutes.", "A calculation may also rest on runs that weren't added for it."]}}